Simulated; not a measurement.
{"material": "R-3m PtCoO₂(0001) on Fm-3m AgCl(111)", "family": "metals on semiconductors and insulators", "design": {"substrate": "AgCl", "film": "PtCoO2", "fit": 1}, "method": "One abrupt interface between two stoichiometric slabs in vacuum, at 0 K, with the film strained to the substrate. Indices are on the axes of each space group's standard setting. Each crystal was relaxed beforehand in r²SCAN+rVV10 in VASP. The learned potential PET-MAD ranked its faces and endings, and with D3 chose the arrangement, and but for magnetic metals and some other magnets set the film's thinning and inner displacements and each slab's far face, which DFT holds as they are. r²SCAN+rVV10 in our DFT code (PAW, 480 eV, dipole correction) relaxed up to 6 Å on each side of the interface, and the same atoms of each slab alone, for up to three pairs of endings. The values are those of the pair with the highest work of separation less the cost of its two cuts, which is the potential's less what the bare slabs gain in DFT. Band edges are those of the unstrained bulk crystals in HSE06, plus any spin–orbit shift from r²SCAN in VASP, lined up by the atoms' potentials in each slab's middle, and followed to the interface along any field there.", "check_against_measurements": {"summary": "The barriers were compared with published measurements on 249 pairs, whatever face was measured and with a pair's two barriers related by its measured gap, and were 0.45 eV off for electrons and 0.53 for holes (root mean square), with the largest misses on wide gaps. Their differences between two substrates under one metal beat predicting none, though for electrons only narrowly without the gaps of over 5 eV, but those between two metals on one substrate didn't: they were 0.44 eV off against 0.38, though 70% of those measured at 0.2 eV or more had the right sign. The works were compared with those of 62 pairs, mostly from liquid drops on ceramics or glass and then raised by 28% (the median by which the solid metals' calculated surface energies exceed their liquids' measured surface tensions), and were 0.76 J/m² too high on average, most of all on nitrides, SiC and diamond, and their differences were worse than predicting none (1.04 against 0.54 J/m²). The dipole is unchecked. Where two metals' barriers were calculated to differ by 0.65 eV or more, the measured difference was typically a third of that, so a ranking of metals is the calculation's, and may not hold in real contacts. The 25 electron barriers that were calculated at 0.6 eV or less, with 1.5 eV or more for holes, were 0.5 eV too low on average. About a fifth of the library was added after this comparison: most of its magnets, ordered alloys and semimetals, every crystal of over 24 atoms, and those with Pr, Nd or a noble gas. Eleven electron barriers with those metals, seven of them Cr's, were then 0.77 eV off, or 0.43 without Cr on BN, which was 2.2 eV too low. Three more were stopped unfinished.", "properties": {"electron barrier": {"bar": "missed, with an error in a change of substrate of 0.63 eV, against a bar of 0.40 and 1.31 for predicting no change", "least_change_taken_as_resolved": "0.65 eV"}, "hole barrier": {"bar": "missed, with an error in a change of substrate of 0.80 eV, against a bar of 0.40 and 1.71 for predicting no change", "least_change_taken_as_resolved": "0.8 eV"}}, "failed": {"a barrier's change between two metals on one substrate": "an error of 0.44 eV, against a bar of 0.40 and 0.38 for predicting no change", "work of separation": "an error in a change of 1.04 J/m², against a bar of 0.45 and 0.54 for predicting no change"}}, "known_limit": "Against measurements of liquid metals on crystals with a gap, this method's works of separation did worse than predicting no change. They are those of ideal, clean faces, and can be many times the measured ones, above all on diamond, SiC and nitrides. Our DFT code often warns that a k-mesh, which is shifted off Γ, lacks the crystal's symmetry. For 107 bulk crystals with that warning, the HSE06 gaps were within 0.1 eV of VASP's. Its effect on the slabs is untested.", "warnings": ["Nothing tests how far the two crystals would react in time, or whether this interface could be grown. Other faces, endings or oxygen contents can give very different values."], "caution": "Some of these results are doubtful; see the notes after them.", "substrate": {"formula": "AgCl", "space_group": "Fm-3m", "lattice_lengths_A": [5.502, 5.502, 5.502], "face": "(111)", "cells_in_the_ending": 4, "outer_planes_before_relaxing": "Ag₂, Cl₄ at 1.6 Å", "on_the_relaxed_bare_face": "each element's outermost atom lies at a depth of 0.0 Å for Cl and 0.6 Å for Ag", "hse06_gap_eV": 2.36, "r2scan_rvv10_gap_without_spin_orbit_coupling_eV": 1.42, "spin_orbit_coupling_included": true, "bare_ionisation_energy_eV": 6.89, "bare_electron_affinity_eV": 4.53}, "film": {"formula": "PtCoO2", "space_group": "R-3m", "lattice_lengths_A": [2.815, 2.815, 17.819], "face": "(0001)", "cells_in_the_ending": 1, "outer_planes_before_relaxing": "Pt, O at 2.0 Å, Co at 3.0 Å", "on_the_relaxed_bare_face": "each element's outermost atom lies at a depth of 0.0 Å for Pt, 2.0 Å for O and 2.9 Å for Co", "note": "The lattice lengths are the unstrained crystal's, and the bare levels the strained film's.", "bare_work_function_eV": 4.86}, "fit": "7 cells of PtCoO₂(0001) on 4 of AgCl(111), with [5-4-10] along [10-1], in 52.4 Å² and 112 atoms; the film is strained by +4.5% and +4.5% in the plane and −1.6% along its normal", "values": {"electron_barrier_eV": 0.3, "hole_barrier_eV": 2.06, "work_of_separation_J_per_m2": 2.15, "shortest_distance_across_A": 2.31, "interface_dipole_eV": 0.03}, "standard_errors": {"electron_barrier_eV": 0.2, "hole_barrier_eV": 0.2, "interface_dipole_eV": 0.2}, "definitions": {"electron_barrier_eV": "The substrate's conduction edge less the Fermi level.", "hole_barrier_eV": "The Fermi level less the substrate's valence edge.", "work_of_separation_J_per_m2": "The energy to part the interface into two relaxed slabs, with the film still strained.", "shortest_distance_across_A": "The shortest distance between an atom of the substrate and one of the film.", "interface_dipole_eV": "How far joining raises the film's levels against the substrate's, from where a common vacuum level puts them.", "standard_errors": "Rough allowances for tied endings, a field in a slab, charge in r²SCAN's bands or a semimetal's gap on the k-mesh. They aren't statistical, and leave out the method's own error."}, "search": ["the learned potential PET-MAD, with D3's dispersion, relaxed 32 placings of 2 pairs of endings, and has a work of separation of 2.19 J/m² for this one", "AgCl(111) is made neutral by a partly filled outer plane, and ends, before relaxing and in 4 cells of its face, in Ag₂, Cl₄ at 1.6 Å", "PtCoO₂ ends, before relaxing and in one cell of its face, in Pt, O at 2.0 Å, Co at 3.0 Å"], "other_endings": ["in the same DFT with PtCoO₂ ending in O, Co at 1.0 Å, O at 1.9 Å, which ranks 1.42 J/m² behind: electron barrier 1.53 eV, hole barrier 0.83 eV, dipole +1.81 eV and work of separation 0.79 J/m², with a bare work function of 7.87 eV for PtCoO₂ and O–Ag nearest across (its joined cell's furthest atom, of Ag, moved 0.37 Å; less sure, for a rearranged bare slab)"], "bonding": "shortest distance across 2.31 Å (Pt–Cl, the film's atom first); contacts within 1.17 times their covalent radii and 0.7 Å of both atoms' shortest: Pt–Cl 7.6 per nm² at 2.31–2.37 Å, Pt–Ag 9.5 per nm² at 2.62–2.86 Å", "structure": {"cell_A": [[7.781, 0.0, 0.0], [-3.891, 6.739, 0.0], [0.0, 0.0, 44.8]], "symbols": "Ag Ag Cl Cl Cl Cl Ag Ag Ag Ag Cl Cl Cl Cl Ag Ag Ag Ag Cl Cl Cl Cl Ag Ag Ag Ag Cl Cl Cl Cl Ag Ag Ag Ag Cl Cl Cl Cl Ag Ag Ag Ag Cl Cl Cl Cl Ag Ag Ag Ag Cl Cl Cl Cl Ag Ag O Co O Pt O Co O Pt O Co O Pt O Co O Pt O Co O Pt O Co O Pt O Co O Pt O Co O Pt O Co O Pt O Co O Pt O Co O Pt O Co O Pt O Co O Pt O Co O Pt", "substrate_atoms": 56, "positions_from_the_learned_potential_A": [[2.07, 5.66, 6.63], [4.02, 2.29, 6.63], [0.01, 4.46, 7.07], [1.95, 1.09, 7.07], [4.42, 4.77, 6.57], [6.37, 1.4, 6.57], [-3.88, 6.73, 8.58], [-1.93, 3.36, 8.58], [-0.0, 6.71, 8.53], [1.94, 3.34, 8.53], [1.96, 5.63, 10.17], [3.91, 2.26, 10.17], [-1.95, 5.61, 10.25], [-0.0, 2.24, 10.25], [1.95, 1.12, 11.81], [-0.0, 4.49, 11.81], [5.84, 1.12, 11.81], [3.89, 4.49, 11.81], [-0.0, 0.0, 13.39], [-1.95, 3.37, 13.39], [3.89, 0.0, 13.39], [1.95, 3.37, 13.39], [3.89, 2.25, 14.98], [1.95, 5.62, 14.98], [-0.0, 2.25, 14.98], [-1.95, 5.62, 14.98], [1.95, 1.12, 16.57], [-0.0, 4.49, 16.57], [5.84, 1.12, 16.57], [3.89, 4.49, 16.57], [-1.95, 3.37, 18.16], [7.78, 0.0, 18.16], [1.95, 3.37, 18.16], [3.89, 0.0, 18.16], [3.89, 2.25, 19.75], [1.95, 5.62, 19.75], [-0.0, 2.25, 19.75], [-1.95, 5.62, 19.75], [-0.0, 4.49, 21.34], [1.95, 1.12, 21.34], [3.89, 4.49, 21.34], [5.84, 1.12, 21.34], [5.83, 3.38, 22.98], [-0.07, 0.16, 22.9], [2.0, 3.21, 22.98], [0.19, 6.67, 23.03], [2.14, 5.4, 24.35], [4.15, 3.92, 25.81], [-2.03, 5.8, 24.12], [0.11, 2.34, 24.65], [-1.05, 4.88, 26.33], [2.58, 1.43, 26.22], [3.9, 6.49, 26.32], [5.8, 2.04, 26.25], [0.87, 6.57, 26.48], [1.58, 3.81, 26.54], [5.12, 3.45, 38.23], [5.68, 1.84, 37.41], [6.24, 0.24, 36.46], [6.24, 0.24, 34.49], [6.23, 0.24, 32.48], [5.13, 3.45, 31.56], [5.67, 1.84, 30.61], [5.68, 1.89, 28.6], [2.9, 5.37, 38.23], [3.46, 3.77, 37.41], [4.01, 2.16, 36.46], [4.01, 2.16, 34.49], [4.02, 2.16, 32.47], [2.91, 5.37, 31.58], [3.47, 3.77, 30.67], [3.62, 3.79, 28.6], [2.35, 2.48, 38.23], [2.9, 0.88, 37.41], [-0.43, 6.01, 36.46], [-0.43, 6.01, 34.49], [-0.44, 6.03, 32.48], [2.35, 2.48, 31.56], [2.9, 0.9, 30.58], [2.79, 1.06, 28.57], [4.57, 0.56, 38.23], [1.23, 5.69, 37.41], [1.79, 4.09, 36.46], [1.79, 4.09, 34.49], [1.8, 4.08, 32.49], [4.57, 0.56, 31.54], [1.25, 5.68, 30.71], [1.39, 5.33, 28.74], [0.12, 4.41, 38.23], [0.68, 2.8, 37.41], [1.23, 1.2, 36.46], [1.23, 1.2, 34.49], [1.24, 1.19, 32.48], [0.12, 4.41, 31.59], [0.67, 2.79, 30.71], [0.52, 2.68, 28.7], [-0.43, 1.52, 38.23], [-3.77, 6.66, 37.41], [4.57, 5.05, 36.46], [4.57, 5.05, 34.49], [4.59, 5.06, 32.48], [-0.44, 1.52, 31.57], [-3.77, 6.65, 30.63], [3.98, 6.59, 28.62], [-2.1, 6.33, 38.23], [-1.55, 4.73, 37.41], [-0.99, 3.12, 36.46], [-0.99, 3.13, 34.49], [-1.0, 3.12, 32.48], [-2.1, 6.34, 31.54], [-1.53, 4.75, 30.63], [-1.4, 4.82, 28.64]], "relaxed_positions_A": [[2.07, 5.66, 6.63], [4.02, 2.29, 6.63], [0.01, 4.46, 7.07], [1.95, 1.09, 7.07], [4.42, 4.77, 6.57], [6.37, 1.4, 6.57], [-3.88, 6.73, 8.58], [-1.93, 3.36, 8.58], [-0.0, 6.71, 8.53], [1.94, 3.34, 8.53], [1.96, 5.63, 10.17], [3.91, 2.26, 10.17], [-1.95, 5.61, 10.25], [-0.0, 2.24, 10.25], [1.95, 1.12, 11.81], [0.0, 4.49, 11.81], [5.84, 1.12, 11.81], [3.89, 4.49, 11.81], [0.0, 0.0, 13.39], [-1.95, 3.37, 13.39], [3.89, 0.0, 13.39], [1.95, 3.37, 13.39], [3.89, 2.25, 14.98], [1.95, 5.62, 14.98], [0.0, 2.25, 14.98], [-1.95, 5.62, 14.98], [1.95, 1.12, 16.57], [0.0, 4.49, 16.57], [5.84, 1.12, 16.57], [3.89, 4.49, 16.57], [-1.95, 3.37, 18.16], [7.78, 0.0, 18.16], [1.95, 3.37, 18.16], [3.89, 0.0, 18.16], [3.89, 2.25, 19.75], [1.95, 5.62, 19.75], [0.0, 2.25, 19.75], [-1.95, 5.62, 19.75], [0.0, 4.49, 21.34], [1.95, 1.12, 21.34], [3.89, 4.49, 21.34], [5.84, 1.12, 21.34], [5.82, 3.44, 22.96], [-0.1, 0.1, 22.87], [1.92, 3.18, 22.94], [0.17, 6.69, 22.98], [2.08, 5.36, 24.35], [4.17, 4.01, 25.79], [-2.0, 5.91, 24.17], [0.1, 2.32, 24.69], [-1.07, 4.89, 26.31], [2.6, 1.44, 26.23], [3.9, 6.61, 26.31], [5.75, 2.09, 26.25], [0.88, 6.58, 26.48], [1.64, 3.79, 26.57], [5.14, 3.43, 38.2], [5.7, 1.82, 37.38], [6.25, 0.22, 36.43], [6.25, 0.22, 34.46], [6.24, 0.22, 32.46], [5.14, 3.43, 31.54], [5.68, 1.83, 30.59], [5.66, 1.91, 28.59], [2.92, 5.35, 38.2], [3.48, 3.75, 37.38], [4.03, 2.14, 36.43], [4.03, 2.14, 34.46], [4.04, 2.14, 32.46], [2.93, 5.35, 31.56], [3.5, 3.74, 30.65], [3.64, 3.82, 28.59], [2.36, 2.47, 38.2], [2.92, 0.86, 37.38], [-0.41, 5.99, 36.43], [-0.42, 6.0, 34.46], [-0.42, 6.01, 32.46], [2.37, 2.46, 31.55], [2.91, 0.89, 30.57], [2.8, 1.1, 28.57], [4.59, 0.54, 38.2], [1.25, 5.68, 37.38], [1.81, 4.07, 36.43], [1.81, 4.07, 34.46], [1.81, 4.06, 32.47], [4.58, 0.54, 31.52], [1.26, 5.66, 30.68], [1.39, 5.31, 28.71], [0.14, 4.39, 38.2], [0.7, 2.79, 37.38], [1.25, 1.18, 36.43], [1.25, 1.18, 34.46], [1.25, 1.17, 32.46], [0.14, 4.39, 31.57], [0.69, 2.76, 30.69], [0.49, 2.69, 28.69], [-0.41, 1.5, 38.2], [-3.75, 6.64, 37.38], [4.59, 5.03, 36.43], [4.59, 5.03, 34.46], [4.61, 5.04, 32.46], [-0.42, 1.5, 31.55], [-3.76, 6.63, 30.61], [3.97, 6.6, 28.62], [-2.08, 6.32, 38.2], [-1.53, 4.71, 37.38], [-0.97, 3.11, 36.43], [-0.97, 3.11, 34.46], [-0.98, 3.1, 32.46], [-2.08, 6.32, 31.52], [-1.51, 4.73, 30.61], [-1.37, 4.83, 28.62]], "largest_force_eV_per_A": 0.018}, "notes_on_the_results": {"warnings": ["AgCl's bare levels, and so the dipole, are those of its partly filled plane, and may be far from a real surface's. So may the line-up, where the crystals hardly bond.", "The Fermi level has reached r²SCAN's own conduction band, whose carriers hold it back, so the barriers are less sure. The edges are read just behind the relaxed atoms.", "The joined cell has rearranged, moving an atom of Ag in AgCl by 2.2 Å, and another search could end elsewhere.", "Alone, the slab of AgCl has rearranged, moving an atom of Ag by 1.5 Å, much as in the joined cell. Its bare levels are that slab's, and the work is measured against it."]}, "run_times": ["structure search with the learned potential PET-MAD and D3 (112 atoms): 294 s on 16 vCPUs (AMD EPYC).", "r²SCAN+rVV10 potentials and edges of a bulk crystal in our DFT code (2 atoms): 7 s on 16 vCPUs (Intel Xeon).", "HSE06 band edges of a bulk crystal in our DFT code (2 atoms): 9 s on 16 vCPUs (Intel Xeon).", "r²SCAN+rVV10 relaxation of a slab in our DFT code, 5 runs (56 to 112 atoms): 148 to 669 s each on 16 vCPUs (Intel Xeon).", "r²SCAN+rVV10 single point of a slab in our DFT code, 5 runs (56 to 112 atoms): 137 to 1,907 s each on 16 vCPUs (Intel Xeon)."]}